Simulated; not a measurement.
{"series": "Ordered monolayers: R = undec-10-enyl; bare Au(111); 4.58 molecules per nm²", "what_changes": "the head", "about": "These values are gathered from the members' own records, and the series may have further members that aren't given here. A pair of members is compared in the methods that have both. The methods disagree on it if two put it in opposite orders, each by more than any stated margin, and it's otherwise too close to tell if one is within that margin. Signs are counted likewise. A percentage is null where the mean size is within the margin. Agreement between methods doesn't show that they're right.", "quantities": [{"quantity": "the energy of the equation, per molecule, in eV", "methods_and_checks": ["Plane-wave PAW DFT in VASP 6.6.1, at 0 K with no vibrations. rev-vdW-DF2 relaxed the structures, and r²SCAN+rVV10, optB88-vdW and BEEF-vdW are single points on those. These calculations missed our marks against measured monolayers, as their changes of work function are off by 69 to 87%, mostly too negative, and their energies are unchecked. A second, harder search of 55 random layers found a packing over 0.1 eV lower for 3 of them, by up to 0.3 eV (16%). It moved their changes of work function, which depend strongly on the packing, by about 0.14 eV (12%) on average, and by up to 1.6 eV."], "members": [{"member": "R–COOH → RCOO* + ½ H₂", "rev-vdW-DF2": -0.54, "r²SCAN+rVV10": -0.63, "optB88-vdW": -0.99, "BEEF-vdW": -0.14}, {"member": "R–PO(OH)₂ → RPO₃H* + ½ H₂", "rev-vdW-DF2": -1.26, "r²SCAN+rVV10": -1.44, "optB88-vdW": -1.74, "BEEF-vdW": -0.63}, {"member": "R–SH → RS* + ½ H₂", "rev-vdW-DF2": -1.39, "r²SCAN+rVV10": -1.46, "optB88-vdW": -1.72, "BEEF-vdW": -0.75}], "agreement": {"margin": 0.1, "all methods": {"on_each_member's_sign": {"agree": 3, "disagree": 0}, "on_each_pair's_order": {"agree": 2, "disagree": 0, "too_close_to_tell": 1}}, "r²SCAN+rVV10 against rev-vdW-DF2": {"on_each_member's_sign": {"agree": 3, "disagree": 0}, "on_each_pair's_order": {"agree": 2, "disagree": 0, "too_close_to_tell": 1}, "mean_difference": -0.113, "mean_absolute_difference_as_percent_of_the_mean_size": 10.7, "mean_absolute_difference_in_changes_between_members_as_percent_of_their_mean_size": 12.9}, "optB88-vdW against rev-vdW-DF2": {"on_each_member's_sign": {"agree": 3, "disagree": 0}, "on_each_pair's_order": {"agree": 2, "disagree": 0, "too_close_to_tell": 1}, "mean_difference": -0.42, "mean_absolute_difference_as_percent_of_the_mean_size": 39.5, "mean_absolute_difference_in_changes_between_members_as_percent_of_their_mean_size": 17.6}, "BEEF-vdW against rev-vdW-DF2": {"on_each_member's_sign": {"agree": 3, "disagree": 0}, "on_each_pair's_order": {"agree": 3, "disagree": 0}, "mean_difference": 0.557, "mean_absolute_difference_as_percent_of_the_mean_size": 52.4, "mean_absolute_difference_in_changes_between_members_as_percent_of_their_mean_size": 28.2}}}, {"quantity": "the change of work function, in eV", "methods_and_checks": ["Plane-wave PAW DFT in VASP 6.6.1, at 0 K with no vibrations. rev-vdW-DF2 relaxed the structures, and r²SCAN+rVV10, optB88-vdW and BEEF-vdW are single points on those. These calculations missed our marks against measured monolayers, as their changes of work function are off by 69 to 87%, mostly too negative, and their energies are unchecked. A second, harder search of 55 random layers found a packing over 0.1 eV lower for 3 of them, by up to 0.3 eV (16%). It moved their changes of work function, which depend strongly on the packing, by about 0.14 eV (12%) on average, and by up to 1.6 eV."], "members": [{"member": "R–COOH → RCOO* + ½ H₂", "rev-vdW-DF2": -0.61, "r²SCAN+rVV10": -0.46, "optB88-vdW": -0.56, "BEEF-vdW": -0.34}, {"member": "R–PO(OH)₂ → RPO₃H* + ½ H₂", "rev-vdW-DF2": -0.85, "r²SCAN+rVV10": -0.67, "optB88-vdW": -0.8, "BEEF-vdW": -0.59}, {"member": "R–SH → RS* + ½ H₂", "rev-vdW-DF2": -1.24, "r²SCAN+rVV10": -1.13, "optB88-vdW": -1.21, "BEEF-vdW": -1.02}], "agreement": {"margin": 0.3, "all methods": {"on_each_member's_sign": {"agree": 3, "disagree": 0}, "on_each_pair's_order": {"agree": 2, "disagree": 0, "too_close_to_tell": 1}}, "r²SCAN+rVV10 against rev-vdW-DF2": {"on_each_member's_sign": {"agree": 3, "disagree": 0}, "on_each_pair's_order": {"agree": 2, "disagree": 0, "too_close_to_tell": 1}, "mean_difference": 0.147, "mean_absolute_difference_as_percent_of_the_mean_size": 16.3, "mean_absolute_difference_in_changes_between_members_as_percent_of_their_mean_size": 11.1}, "optB88-vdW against rev-vdW-DF2": {"on_each_member's_sign": {"agree": 3, "disagree": 0}, "on_each_pair's_order": {"agree": 2, "disagree": 0, "too_close_to_tell": 1}, "mean_difference": 0.0433, "mean_absolute_difference_as_percent_of_the_mean_size": 4.8, "mean_absolute_difference_in_changes_between_members_as_percent_of_their_mean_size": 3.2}, "BEEF-vdW against rev-vdW-DF2": {"on_each_member's_sign": {"agree": 3, "disagree": 0}, "on_each_pair's_order": {"agree": 2, "disagree": 0, "too_close_to_tell": 1}, "mean_difference": 0.25, "mean_absolute_difference_as_percent_of_the_mean_size": 27.8, "mean_absolute_difference_in_changes_between_members_as_percent_of_their_mean_size": 7.9}}}]}